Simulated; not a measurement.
{"series": "Wet etching of SiH₂(SiH₃)–SiH₃ by water", "what_changes": "the number of explicit waters", "about": "These values are gathered from the members' own records, and the series may have further members that aren't given here. A pair of members is compared in the methods that have both. The methods disagree on it if two put it in opposite orders, each by more than any stated margin, and it's otherwise too close to tell if one is within that margin. Signs are counted likewise. A percentage is null where the mean size is within the margin. Agreement between methods doesn't show that they're right.", "quantities": [{"quantity": "the free-energy barrier at 25 °C, in kJ/mol, as the largest rise from the separate reactants, their complex or an intermediate", "methods_and_checks": ["Each cluster is a free molecule, whose name gives the bond that breaks after a dash, or as atoms 1 and 2 of its SMILES, and one step's rate isn't a film's etch rate. The functionals' values are def2-TZVPD single points by PySCF 2.15.1, in SMD water unless another continuum is named, on B3LYP-D4's structures, which a learned potential proposed, and with B3LYP-D4's vibrations. Any CCSD(T) is Psi4 1.11's DLPNO, with MP2's correction to the basis limit and ωB97M-V's solvation. The separate reactants are the cluster alone, and the etchant with its waters, each at 1 mol/L but for water, which is pure. Every method's barrier is along the path whose top is the lowest found by ωB97M-V, though it may start from a minimum beside that path, and every method's highest free energy is on that same path, which needn't be the lowest by the other methods. These calculations missed their check against measurements. ωB97M-V's barriers are 13 kJ/mol (17%) off on average for molecules in water, and order 49 of 53 clearly different pairs rightly, but its differences are about as far off as the measured ones are large. Against films' etch rates it's 27 kJ/mol (30%) off for Si, Ge and their compounds, and 44 (54%) too low for metals' oxides. It orders only 24 of 35 clear pairs of films rightly, and wrongly makes nitride faster than silica in dilute HF, and Ge slower than Si in H₂O₂."], "members": [{"member": "no further water molecules", "note": "Direct.", "ωB97M-V": 176.2, "PBE0-D3(BJ)": 176.7, "r²SCAN-D4": 175.7, "LC-ωPBE-D3(BJ)": 193.2, "CCSD(T)": 189.3, "ωB97M-V in C-PCM": 179.3}, {"member": "1 further water molecule", "note": "Direct.", "ωB97M-V": 158.5, "PBE0-D3(BJ)": 156.1, "r²SCAN-D4": 154.2, "LC-ωPBE-D3(BJ)": 172.7, "CCSD(T)": 172.7, "ωB97M-V in C-PCM": 161.5}, {"member": "2 further water molecules", "note": "Direct.", "ωB97M-V": 151.3, "PBE0-D3(BJ)": 146.0, "r²SCAN-D4": 142.7, "LC-ωPBE-D3(BJ)": 163.8, "CCSD(T)": 168.1, "ωB97M-V in C-PCM": 161.7}, {"member": "3 further water molecules", "note": "Direct.", "ωB97M-V": 130.7, "PBE0-D3(BJ)": 128.6, "r²SCAN-D4": 124.9, "LC-ωPBE-D3(BJ)": 140.4, "CCSD(T)": 151.0, "ωB97M-V in C-PCM": 142.5}, {"member": "4 further water molecules", "note": "Direct.", "ωB97M-V": 127.9, "PBE0-D3(BJ)": 122.8, "r²SCAN-D4": 119.2, "LC-ωPBE-D3(BJ)": 135.7, "CCSD(T)": 148.8, "ωB97M-V in C-PCM": 142.5}, {"member": "6 further water molecules", "note": "Direct.", "ωB97M-V": 119.4, "PBE0-D3(BJ)": 114.8, "r²SCAN-D4": 115.3, "LC-ωPBE-D3(BJ)": 125.4, "ωB97M-V in C-PCM": 137.8}], "agreement": {"margin": 4.0, "all methods": {"on_each_member's_sign": {"agree": 6, "disagree": 0}, "on_each_pair's_order": {"agree": 12, "disagree": 0, "too_close_to_tell": 3}}, "PBE0-D3(BJ) against ωB97M-V": {"on_each_member's_sign": {"agree": 6, "disagree": 0}, "on_each_pair's_order": {"agree": 14, "disagree": 0, "too_close_to_tell": 1}, "mean_difference": -3.17, "mean_absolute_difference_as_percent_of_the_mean_size": 2.3, "mean_absolute_difference_in_changes_between_members_as_percent_of_their_mean_size": 10.1}, "r²SCAN-D4 against ωB97M-V": {"on_each_member's_sign": {"agree": 6, "disagree": 0}, "on_each_pair's_order": {"agree": 13, "disagree": 0, "too_close_to_tell": 2}, "mean_difference": -5.33, "mean_absolute_difference_as_percent_of_the_mean_size": 3.7, "mean_absolute_difference_in_changes_between_members_as_percent_of_their_mean_size": 14.1}, "LC-ωPBE-D3(BJ) against ωB97M-V": {"on_each_member's_sign": {"agree": 6, "disagree": 0}, "on_each_pair's_order": {"agree": 14, "disagree": 0, "too_close_to_tell": 1}, "mean_difference": 11.2, "mean_absolute_difference_as_percent_of_the_mean_size": 7.8, "mean_absolute_difference_in_changes_between_members_as_percent_of_their_mean_size": 19.4}, "ωB97M-V in C-PCM against ωB97M-V": {"on_each_member's_sign": {"agree": 6, "disagree": 0}, "on_each_pair's_order": {"agree": 13, "disagree": 0, "too_close_to_tell": 2}, "mean_difference": 10.2, "mean_absolute_difference_as_percent_of_the_mean_size": 7.1, "mean_absolute_difference_in_changes_between_members_as_percent_of_their_mean_size": 28.5}, "CCSD(T) against ωB97M-V": {"on_each_member's_sign": {"agree": 5, "disagree": 0}, "on_each_pair's_order": {"agree": 9, "disagree": 0, "too_close_to_tell": 1}, "mean_difference": 17.1, "mean_absolute_difference_as_percent_of_the_mean_size": 11.5, "mean_absolute_difference_in_changes_between_members_as_percent_of_their_mean_size": 17.4}}}, {"quantity": "the path's highest free energy above the separate reactants at 25 °C, in kJ/mol", "methods_and_checks": ["Each cluster is a free molecule, whose name gives the bond that breaks after a dash, or as atoms 1 and 2 of its SMILES, and one step's rate isn't a film's etch rate. The functionals' values are def2-TZVPD single points by PySCF 2.15.1, in SMD water unless another continuum is named, on B3LYP-D4's structures, which a learned potential proposed, and with B3LYP-D4's vibrations. Any CCSD(T) is Psi4 1.11's DLPNO, with MP2's correction to the basis limit and ωB97M-V's solvation. The separate reactants are the cluster alone, and the etchant with its waters, each at 1 mol/L but for water, which is pure. Every method's barrier is along the path whose top is the lowest found by ωB97M-V, though it may start from a minimum beside that path, and every method's highest free energy is on that same path, which needn't be the lowest by the other methods. These calculations missed their check against measurements. ωB97M-V's barriers are 13 kJ/mol (17%) off on average for molecules in water, and order 49 of 53 clearly different pairs rightly, but its differences are about as far off as the measured ones are large. Against films' etch rates it's 27 kJ/mol (30%) off for Si, Ge and their compounds, and 44 (54%) too low for metals' oxides. It orders only 24 of 35 clear pairs of films rightly, and wrongly makes nitride faster than silica in dilute HF, and Ge slower than Si in H₂O₂."], "members": [{"member": "no further water molecules", "ωB97M-V": 176.2, "PBE0-D3(BJ)": 176.7, "r²SCAN-D4": 175.7, "LC-ωPBE-D3(BJ)": 193.2, "CCSD(T)": 189.3, "ωB97M-V in C-PCM": 179.3}, {"member": "1 further water molecule", "ωB97M-V": 158.5, "PBE0-D3(BJ)": 156.1, "r²SCAN-D4": 154.2, "LC-ωPBE-D3(BJ)": 172.7, "CCSD(T)": 172.7, "ωB97M-V in C-PCM": 161.5}, {"member": "2 further water molecules", "ωB97M-V": 151.3, "PBE0-D3(BJ)": 146.0, "r²SCAN-D4": 142.7, "LC-ωPBE-D3(BJ)": 163.8, "CCSD(T)": 168.1, "ωB97M-V in C-PCM": 161.7}, {"member": "3 further water molecules", "ωB97M-V": 130.7, "PBE0-D3(BJ)": 128.6, "r²SCAN-D4": 124.9, "LC-ωPBE-D3(BJ)": 140.4, "CCSD(T)": 151.0, "ωB97M-V in C-PCM": 142.5}, {"member": "4 further water molecules", "ωB97M-V": 127.9, "PBE0-D3(BJ)": 122.8, "r²SCAN-D4": 119.2, "LC-ωPBE-D3(BJ)": 135.7, "CCSD(T)": 148.8, "ωB97M-V in C-PCM": 142.5}, {"member": "6 further water molecules", "ωB97M-V": 119.4, "PBE0-D3(BJ)": 114.8, "r²SCAN-D4": 115.3, "LC-ωPBE-D3(BJ)": 125.4, "ωB97M-V in C-PCM": 137.8}], "agreement": {"margin": 4.0, "all methods": {"on_each_member's_sign": {"agree": 6, "disagree": 0}, "on_each_pair's_order": {"agree": 12, "disagree": 0, "too_close_to_tell": 3}}, "PBE0-D3(BJ) against ωB97M-V": {"on_each_member's_sign": {"agree": 6, "disagree": 0}, "on_each_pair's_order": {"agree": 14, "disagree": 0, "too_close_to_tell": 1}, "mean_difference": -3.17, "mean_absolute_difference_as_percent_of_the_mean_size": 2.3, "mean_absolute_difference_in_changes_between_members_as_percent_of_their_mean_size": 10.1}, "r²SCAN-D4 against ωB97M-V": {"on_each_member's_sign": {"agree": 6, "disagree": 0}, "on_each_pair's_order": {"agree": 13, "disagree": 0, "too_close_to_tell": 2}, "mean_difference": -5.33, "mean_absolute_difference_as_percent_of_the_mean_size": 3.7, "mean_absolute_difference_in_changes_between_members_as_percent_of_their_mean_size": 14.1}, "LC-ωPBE-D3(BJ) against ωB97M-V": {"on_each_member's_sign": {"agree": 6, "disagree": 0}, "on_each_pair's_order": {"agree": 14, "disagree": 0, "too_close_to_tell": 1}, "mean_difference": 11.2, "mean_absolute_difference_as_percent_of_the_mean_size": 7.8, "mean_absolute_difference_in_changes_between_members_as_percent_of_their_mean_size": 19.4}, "ωB97M-V in C-PCM against ωB97M-V": {"on_each_member's_sign": {"agree": 6, "disagree": 0}, "on_each_pair's_order": {"agree": 13, "disagree": 0, "too_close_to_tell": 2}, "mean_difference": 10.2, "mean_absolute_difference_as_percent_of_the_mean_size": 7.1, "mean_absolute_difference_in_changes_between_members_as_percent_of_their_mean_size": 28.5}, "CCSD(T) against ωB97M-V": {"on_each_member's_sign": {"agree": 5, "disagree": 0}, "on_each_pair's_order": {"agree": 9, "disagree": 0, "too_close_to_tell": 1}, "mean_difference": 17.1, "mean_absolute_difference_as_percent_of_the_mean_size": 11.5, "mean_absolute_difference_in_changes_between_members_as_percent_of_their_mean_size": 17.4}}}]}